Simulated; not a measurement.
{"series": "Reactions of SiH(N(CH3)2)3 in the gas: abstraction at C–H", "what_changes": "the other molecule", "about": "These values are gathered from the members' own records, and the series may have further members that aren't given here. A pair of members is compared in the methods that have both. The methods disagree on it if two put it in opposite orders, each by more than any stated margin, and it's otherwise too close to tell if one is within that margin. Signs are counted likewise. A percentage is null where the mean size is within the margin. Agreement between methods doesn't show that they're right.", "quantities": [{"quantity": "the reaction's enthalpy at 298 K, in kJ/mol", "methods_and_checks": ["Single points in def2-TZVPD in PySCF, on ωB97X-D3(BJ) structures (or in a few cases ωB97X-V's) that the learned potential OrbMol-v2 proposed, with harmonic thermal terms. Each is one reaction of free molecules in the gas, which was listed by rule, and the pair may react faster in another way. Against measurements on small molecules, ωB97M-V missed three of our five marks. Its reaction enthalpies are off by 7 kJ/mol on average (8%) in 27 cases with no transition metal, which passed, and by 20 (24%) in 14 with one, which missed. Its 16 rates of abstraction are off threefold on average, which passed. Its 12 other rates are off twentyfold, and their changes between like cases by 106%, which missed. The worst are its only two of transition metals: Ti(NMe2)4 with NH3 is ten million times too slow, for no known reason, and Fe(CO)4 with H2, which changes spin, 20,000 times too fast. Its 20 activation energies are off by 7 kJ/mol (42%), which missed. In that order CCSD(T), which lacks that Ti case, is off by 6%, 16%, elevenfold, eightfold and 21%. Four more cases have no calculated rate. Nearly all the rates are of silanes and germanes, and none is of Mo, W, Ru, Rh or Ir, nor of an exchange between centres, a silylation, an addition to an oxo or a transfer of O."], "members": [{"member": "SiH(N(CH3)2)3 + Br → SiH(N(CH2)(CH3))(N(CH3)2)2 + HBr", "ωB97M-V": 20.3, "PW6B95-D3(BJ)": 11.8, "PBE0-D3(BJ)": 8.5, "r²SCAN-D4": -3.1}, {"member": "SiH(N(CH3)2)3 + CH3 → SiH(N(CH2)(CH3))(N(CH3)2)2 + CH4", "ωB97M-V": -60.2, "PW6B95-D3(BJ)": -65.8, "PBE0-D3(BJ)": -60.2, "r²SCAN-D4": -58.0}, {"member": "SiH(N(CH3)2)3 + Cl → SiH(N(CH2)(CH3))(N(CH3)2)2 + HCl", "ωB97M-V": -52.7, "PW6B95-D3(BJ)": -55.3, "PBE0-D3(BJ)": -56.8, "r²SCAN-D4": -66.1}, {"member": "SiH(N(CH3)2)3 + F → SiH(N(CH2)(CH3))(N(CH3)2)2 + HF", "ωB97M-V": -182.1, "PW6B95-D3(BJ)": -185.0, "PBE0-D3(BJ)": -182.8, "r²SCAN-D4": -193.3}, {"member": "SiH(N(CH3)2)3 + H → SiH(N(CH2)(CH3))(N(CH3)2)2 + H2", "ωB97M-V": -52.6, "PW6B95-D3(BJ)": -57.5, "PBE0-D3(BJ)": -49.1, "r²SCAN-D4": -66.8}, {"member": "SiH(N(CH3)2)3 + NH2 → SiH(N(CH2)(CH3))(N(CH3)2)2 + NH3", "ωB97M-V": -68.6, "PW6B95-D3(BJ)": -70.8, "PBE0-D3(BJ)": -68.7, "r²SCAN-D4": -68.2}, {"member": "SiH(N(CH3)2)3 + O → SiH(N(CH2)(CH3))(N(CH3)2)2 + OH (O as a triplet)", "note": "Its own record has doubts.", "ωB97M-V": -51.2, "PW6B95-D3(BJ)": -52.6, "PBE0-D3(BJ)": -56.7, "r²SCAN-D4": -72.9}, {"member": "SiH(N(CH3)2)3 + OH → SiH(N(CH2)(CH3))(N(CH3)2)2 + H2O", "ωB97M-V": -111.1, "PW6B95-D3(BJ)": -113.0, "PBE0-D3(BJ)": -112.0, "r²SCAN-D4": -116.4}], "agreement": {"margin": 4.0, "all methods": {"on_each_member's_sign": {"agree": 7, "disagree": 0, "too_close_to_tell": 1}, "on_each_pair's_order": {"agree": 19, "disagree": 5, "too_close_to_tell": 4}}, "PW6B95-D3(BJ) against ωB97M-V": {"on_each_member's_sign": {"agree": 8, "disagree": 0}, "on_each_pair's_order": {"agree": 25, "disagree": 0, "too_close_to_tell": 3}, "mean_difference": -3.75, "mean_absolute_difference_as_percent_of_the_mean_size": 5.0, "mean_absolute_difference_in_changes_between_members_as_percent_of_their_mean_size": 4.3}, "PBE0-D3(BJ) against ωB97M-V": {"on_each_member's_sign": {"agree": 8, "disagree": 0}, "on_each_pair's_order": {"agree": 23, "disagree": 0, "too_close_to_tell": 5}, "mean_difference": -2.45, "mean_absolute_difference_as_percent_of_the_mean_size": 4.4, "mean_absolute_difference_in_changes_between_members_as_percent_of_their_mean_size": 8.3}, "r²SCAN-D4 against ωB97M-V": {"on_each_member's_sign": {"agree": 7, "disagree": 0, "too_close_to_tell": 1}, "on_each_pair's_order": {"agree": 19, "disagree": 4, "too_close_to_tell": 5}, "mean_difference": -10.8, "mean_absolute_difference_as_percent_of_the_mean_size": 15.3, "mean_absolute_difference_in_changes_between_members_as_percent_of_their_mean_size": 18.0}}}, {"quantity": "the enthalpy of the fastest path's highest saddle over the free reactants at 298 K, in kJ/mol", "methods_and_checks": ["Single points in def2-TZVPD in PySCF, on ωB97X-D3(BJ) structures (or in a few cases ωB97X-V's) that the learned potential OrbMol-v2 proposed, with harmonic thermal terms. Each is one reaction of free molecules in the gas, which was listed by rule, and the pair may react faster in another way. Against measurements on small molecules, ωB97M-V missed three of our five marks. Its reaction enthalpies are off by 7 kJ/mol on average (8%) in 27 cases with no transition metal, which passed, and by 20 (24%) in 14 with one, which missed. Its 16 rates of abstraction are off threefold on average, which passed. Its 12 other rates are off twentyfold, and their changes between like cases by 106%, which missed. The worst are its only two of transition metals: Ti(NMe2)4 with NH3 is ten million times too slow, for no known reason, and Fe(CO)4 with H2, which changes spin, 20,000 times too fast. Its 20 activation energies are off by 7 kJ/mol (42%), which missed. In that order CCSD(T), which lacks that Ti case, is off by 6%, 16%, elevenfold, eightfold and 21%. Four more cases have no calculated rate. Nearly all the rates are of silanes and germanes, and none is of Mo, W, Ru, Rh or Ir, nor of an exchange between centres, a silylation, an addition to an oxo or a transfer of O."], "members": [{"member": "SiH(N(CH3)2)3 + CH3 → SiH(N(CH2)(CH3))(N(CH3)2)2 + CH4", "ωB97M-V": 32.8, "PW6B95-D3(BJ)": 17.7, "PBE0-D3(BJ)": 16.0, "r²SCAN-D4": 15.1}, {"member": "SiH(N(CH3)2)3 + H → SiH(N(CH2)(CH3))(N(CH3)2)2 + H2", "ωB97M-V": 10.8, "PW6B95-D3(BJ)": -0.4, "PBE0-D3(BJ)": -4.3, "r²SCAN-D4": -21.0}, {"member": "SiH(N(CH3)2)3 + NH2 → SiH(N(CH2)(CH3))(N(CH3)2)2 + NH3", "ωB97M-V": 10.7, "PW6B95-D3(BJ)": -3.7, "PBE0-D3(BJ)": -8.4, "r²SCAN-D4": -17.1}, {"member": "SiH(N(CH3)2)3 + O → SiH(N(CH2)(CH3))(N(CH3)2)2 + OH (O as a triplet)", "note": "Its own record has doubts.", "ωB97M-V": -6.7, "PW6B95-D3(BJ)": -20.4, "PBE0-D3(BJ)": -20.5, "r²SCAN-D4": -41.1}], "agreement": {"margin": 4.0, "all methods": {"on_each_member's_sign": {"agree": 2, "disagree": 2}, "on_each_pair's_order": {"agree": 5, "disagree": 0, "too_close_to_tell": 1}}, "PW6B95-D3(BJ) against ωB97M-V": {"on_each_member's_sign": {"agree": 2, "disagree": 0, "too_close_to_tell": 2}, "on_each_pair's_order": {"agree": 5, "disagree": 0, "too_close_to_tell": 1}, "mean_difference": -13.6, "mean_absolute_difference_as_percent_of_the_mean_size": 89.2, "mean_absolute_difference_in_changes_between_members_as_percent_of_their_mean_size": 10.5}, "PBE0-D3(BJ) against ωB97M-V": {"on_each_member's_sign": {"agree": 2, "disagree": 2}, "on_each_pair's_order": {"agree": 5, "disagree": 0, "too_close_to_tell": 1}, "mean_difference": -16.2, "mean_absolute_difference_as_percent_of_the_mean_size": 106.2, "mean_absolute_difference_in_changes_between_members_as_percent_of_their_mean_size": 14.8}, "r²SCAN-D4 against ωB97M-V": {"on_each_member's_sign": {"agree": 2, "disagree": 2}, "on_each_pair's_order": {"agree": 5, "disagree": 0, "too_close_to_tell": 1}, "mean_difference": -27.9, "mean_absolute_difference_as_percent_of_the_mean_size": 183.1, "mean_absolute_difference_in_changes_between_members_as_percent_of_their_mean_size": 45.6}}}]}